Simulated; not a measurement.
{"material": "Pnma BaCu₂S₂(100) on I-42d MgGeP₂(110)", "family": "junctions of semiconductors and insulators", "design": {"substrate": "MgGeP2", "film": "BaCu2S2", "fit": 1}, "method": "One abrupt interface between two stoichiometric slabs in vacuum, at 0 K, with the film strained to the substrate. Indices are on the axes of each space group's standard setting. Each crystal was relaxed beforehand in r²SCAN+rVV10 in VASP. The learned potential PET-MAD ranked its faces and endings, and with D3 chose the arrangement, and but for magnetic metals and some other magnets set the film's thinning and inner displacements and each slab's far face, which DFT holds as they are. r²SCAN+rVV10 in our DFT code (PAW, 480 eV, dipole correction) relaxed up to 6 Å on each side of the interface, and the same atoms of each slab alone, for up to three pairs of endings. The values are those of the pair with the highest work of separation less the cost of its two cuts, which is the potential's less what the bare slabs gain in DFT. Band edges are those of the unstrained bulk crystals in HSE06, plus any spin–orbit shift from r²SCAN in VASP, lined up by the atoms' potentials in each slab's middle, and followed to the interface along any field there.", "check_against_measurements": {"summary": "The valence offsets were compared with published measurements on 103 pairs, whatever face was measured, and the conduction offsets on 40, many of them derived from measured gaps. They were 0.91 and 0.93 eV off (root mean square). Half of the valence offsets were within 0.38 eV, but 19 missed by over 1 eV, and the worst by 3.9 eV. Sorted afterwards, those with a face that is said to be made neutral by a partly filled plane, or with a warning of a field, did no better than predicting no change, and those with a gap of over 6 eV were about 1.2 eV off. The work and the dipole are unchecked. About a fifth of the library was added after this comparison: most of its magnets, ordered alloys and semimetals, every crystal of over 24 atoms, and those with Pr, Nd or a noble gas.", "properties": {"valence offset": {"bar": "missed, with a mean error in a change of 0.92 eV, against a bar of 0.35 and 1.76 for predicting no change", "least_change_taken_as_resolved": "0.95 eV"}, "conduction offset": {"bar": "missed, with a mean error in a change of 0.70 eV, against a bar of 0.35 and 1.42 for predicting no change", "least_change_taken_as_resolved": "0.95 eV"}}}, "known_limit": "Our DFT code often warns that a k-mesh, which is shifted off Γ, lacks the crystal's symmetry. For 107 bulk crystals with that warning, the HSE06 gaps were within 0.1 eV of VASP's. Its effect on the slabs is untested.", "warnings": ["Nothing tests how far the two crystals would react in time, or whether this interface could be grown. Other faces, endings or oxygen contents can give very different values."], "caution": "Some of these results are doubtful; see the notes after them.", "substrate": {"formula": "MgGeP2", "space_group": "I-42d", "lattice_lengths_A": [5.746, 5.746, 10.588], "face": "(110)", "cells_in_the_ending": 1, "outer_planes_before_relaxing": "MgGeP₂, MgGeP₂ at 2.2 Å", "on_the_relaxed_bare_face": "each element's outermost atom lies at a depth of 0.0 Å for P, 0.7 Å for Mg and 0.8 Å for Ge", "hse06_gap_eV": 2.09, "r2scan_rvv10_gap_without_spin_orbit_coupling_eV": 1.67, "spin_orbit_coupling_included": true, "bare_ionisation_energy_eV": 5.79, "bare_electron_affinity_eV": 3.71}, "film": {"formula": "BaCu2S2", "space_group": "Pnma", "lattice_lengths_A": [9.189, 4.003, 10.32], "face": "(100)", "cells_in_the_ending": 1, "outer_planes_before_relaxing": "Cu₂, S at 0.6 Å, S at 0.9 Å, Cu₂ at 1.4 Å", "on_the_relaxed_bare_face": "each element's outermost atom lies at a depth of 0.0 Å for Cu, 0.2 Å for S and 2.6 Å for Ba", "note": "The lattice lengths are the unstrained crystal's, and the bare levels the strained film's.", "hse06_gap_eV": 2.03, "r2scan_rvv10_gap_without_spin_orbit_coupling_eV": 1.29, "spin_orbit_coupling_included": true, "bare_ionisation_energy_eV": 5.61, "bare_electron_affinity_eV": 3.58}, "fit": "2 cells of BaCu₂S₂(100) on 2 of MgGeP₂(110), with [010] along [1-10], in 86.0 Å² and 172 atoms; the film is strained by +2.6% and +1.5% in the plane and −1.9% along its normal", "values": {"valence_offset_eV": 0.41, "conduction_offset_eV": 0.36, "work_of_separation_J_per_m2": 1.42, "shortest_distance_across_A": 2.21, "interface_dipole_eV": 0.23, "alignment": "staggered (type II), with the lower conduction edge in MgGeP₂ and the higher valence edge in BaCu₂S₂"}, "standard_errors": {}, "definitions": {"valence_offset_eV": "The film's valence edge less the substrate's.", "conduction_offset_eV": "The film's conduction edge less the substrate's.", "work_of_separation_J_per_m2": "The energy to part the interface into two relaxed slabs, with the film still strained.", "shortest_distance_across_A": "The shortest distance between an atom of the substrate and one of the film.", "interface_dipole_eV": "How far joining raises the film's levels against the substrate's, from where a common vacuum level puts them."}, "search": ["the learned potential PET-MAD, with D3's dispersion, relaxed 96 placings of 3 pairs of endings, and has a work of separation of 1.46 J/m² for this one", "MgGeP₂ ends, before relaxing and in one cell of its face, in MgGeP₂, MgGeP₂ at 2.2 Å", "BaCu₂S₂ ends, before relaxing and in one cell of its face, in Cu₂, S at 0.6 Å, S at 0.9 Å, Cu₂ at 1.4 Å"], "other_endings": ["in the same DFT with BaCu₂S₂ ending in S, Ba₂ at 0.9 Å, S at 1.7 Å, Cu₂ at 2.5 Å, which ranks 0.46 J/m² behind: valence offset +0.56 eV, conduction offset +0.50 eV, dipole −1.23 eV and work of separation 0.95 J/m², with a bare ionisation energy of 4.01 eV for BaCu₂S₂ and S–Ge nearest across (its joined cell's furthest atom, of P, moved 0.82 Å; less sure, for a field in a slab)", "in the same DFT with BaCu₂S₂ ending in Ba, S at 0.8 Å, Cu₂ at 1.6 Å, S at 2.0 Å (the cut goes through a plane of Ba₂, and leaves it partly filled, with Ba), which ranks 0.49 J/m² behind: valence offset +1.01 eV, conduction offset +0.95 eV, dipole −1.17 eV and work of separation 0.89 J/m², with a bare ionisation energy of 3.62 eV for BaCu₂S₂ and Cu–P nearest across (its joined cell's furthest atom, of Cu, moved 1.62 Å; less sure, for a field in a slab, a rearranged joined cell and the start of a reaction or of mixing)"], "bonding": "shortest distance across 2.21 Å (Cu–P, the film's atom first); contacts within 1.17 times their covalent radii and 0.7 Å of both atoms' shortest: Cu–P 8.1 per nm² at 2.21–2.44 Å, S–Ge 2.3 per nm² at 2.34–2.45 Å, S–Mg 2.3 per nm² at 2.53–2.57 Å, Cu–Mg 2.3 per nm² at 2.64–2.80 Å, Cu–Ge 1.2 per nm² at 2.66 Å", "structure": {"cell_A": [[4.947, 6.446, 0.0], [-8.399, 6.446, 0.0], [0.0, 0.0, 53.76]], "symbols": "P Mg Ge P P Mg Ge P P Mg Ge P P Mg Ge P P Mg Ge P P Mg Ge P P Mg Ge P P Mg Ge P P Mg Ge P P Mg Ge P P Mg Ge P P Mg Ge P P Mg Ge P P Mg Ge P P Mg Ge P P Mg Ge P P Mg Ge P P Mg Ge P S Ba Ba S Cu Cu S S Cu Cu S Ba Ba S Cu Cu S S Cu Cu S Ba Ba S Cu Cu S S Cu Cu S Ba Ba S Cu Cu S S Cu Cu S Ba Ba S Cu Cu S S Cu Cu S Ba Ba S Cu Cu S S Cu Cu S Ba Ba S Cu Cu S S Cu Cu S Ba Ba S Cu Cu S S Cu Cu S Ba Ba S Cu Cu S S Cu Cu S Ba Ba S Cu Cu S S Cu Cu", "substrate_atoms": 72, "positions_from_the_learned_potential_A": [[-3.56, 10.29, 6.84], [-1.49, 6.23, 7.51], [-5.46, 9.53, 7.64], [-5.83, 7.29, 7.21], [1.49, 4.1, 9.09], [-0.88, 3.23, 9.15], [1.64, 6.43, 9.22], [-2.83, 7.17, 9.41], [-6.16, 7.14, 11.15], [2.47, 3.22, 11.3], [-1.7, 6.44, 11.31], [-3.54, 10.56, 11.38], [-2.7, 7.35, 13.2], [1.61, 6.45, 13.32], [-0.86, 3.22, 13.32], [1.35, 3.93, 13.44], [-3.71, 10.38, 15.23], [-1.73, 6.45, 15.35], [-5.93, 9.67, 15.35], [-6.04, 7.35, 15.47], [1.5, 4.13, 17.26], [-0.86, 3.22, 17.38], [1.61, 6.45, 17.38], [-2.85, 7.15, 17.51], [-6.19, 7.18, 19.3], [2.45, 3.26, 19.44], [-1.72, 6.43, 19.4], [-3.57, 10.6, 19.51], [-2.68, 7.31, 21.33], [1.51, 6.55, 21.56], [-0.88, 3.28, 21.49], [1.32, 4.03, 21.6], [-3.68, 10.41, 23.22], [4.87, 6.47, 23.38], [-5.86, 9.42, 23.24], [-5.99, 7.16, 23.49], [-1.84, 3.84, 6.84], [-3.21, 12.67, 7.51], [-3.73, 3.09, 7.64], [0.84, 7.29, 7.21], [-5.18, 4.1, 9.09], [-2.6, 9.67, 9.15], [-5.04, 6.43, 9.22], [3.84, 7.17, 9.41], [0.51, 7.14, 11.15], [0.74, 9.67, 11.3], [-8.38, 6.44, 11.31], [-1.82, 4.12, 11.38], [-0.98, 0.9, 13.2], [-5.06, 6.45, 13.32], [-2.59, 9.67, 13.32], [-0.38, 10.38, 13.44], [-1.99, 3.93, 15.23], [-3.45, 12.89, 15.35], [0.75, 9.67, 15.35], [0.64, 7.35, 15.47], [-5.18, 4.13, 17.26], [-2.59, 9.67, 17.38], [-5.06, 6.45, 17.38], [3.82, 7.15, 17.51], [0.48, 7.13, 19.3], [0.78, 9.63, 19.38], [-0.01, 0.03, 19.43], [-1.83, 4.12, 19.55], [-1.06, 0.97, 21.31], [-5.02, 6.35, 21.36], [-2.53, 9.62, 21.35], [-0.32, 10.31, 21.56], [-1.94, 3.96, 23.47], [-1.74, 6.55, 23.57], [0.79, 9.57, 23.47], [0.69, 7.29, 23.84], [-6.75, 6.59, 46.92], [-1.4, 10.17, 46.3], [-0.6, 1.87, 45.83], [1.2, 8.17, 45.38], [-6.7, 6.54, 44.62], [-3.22, 3.87, 44.68], [4.35, 5.75, 43.93], [-4.94, 5.2, 43.76], [2.46, 7.2, 43.33], [-2.25, 10.81, 43.12], [-1.78, 2.78, 42.45], [0.1, 9.01, 41.8], [0.59, 0.95, 41.5], [-2.27, 10.83, 40.78], [-1.75, 2.74, 40.1], [-5.35, 5.5, 39.92], [2.98, 6.81, 39.52], [-3.53, 4.12, 39.23], [-3.6, 11.88, 38.83], [1.2, 8.19, 38.65], [-6.68, 6.55, 37.97], [-1.14, 9.98, 37.26], [-0.66, 1.92, 36.99], [1.22, 8.15, 36.28], [-6.7, 6.58, 35.6], [-3.11, 3.82, 35.42], [4.38, 5.73, 35.01], [-4.93, 5.2, 34.73], [2.56, 7.11, 34.33], [-2.24, 10.8, 34.15], [-1.78, 2.77, 33.47], [0.1, 9.01, 32.75], [0.59, 0.95, 32.49], [-2.27, 10.83, 31.77], [-1.75, 2.74, 31.09], [-5.35, 5.5, 30.91], [2.98, 6.81, 30.51], [-3.53, 4.12, 30.22], [-3.6, 11.86, 29.78], [1.17, 8.19, 29.65], [-6.68, 6.52, 28.94], [-1.25, 9.95, 28.12], [-0.67, 1.95, 28.09], [1.21, 8.12, 27.32], [-7.09, 7.4, 25.45], [-3.02, 3.67, 26.39], [4.28, 6.33, 25.89], [-5.01, 4.36, 25.28], [2.3, 7.26, 25.37], [-2.2, 9.81, 24.8], [-4.28, 9.81, 46.92], [-3.87, 6.94, 46.3], [1.87, 5.09, 45.83], [-1.28, 4.94, 45.38], [-4.23, 9.77, 44.62], [-0.75, 7.1, 44.68], [1.88, 2.53, 43.93], [-2.47, 8.43, 43.76], [-0.01, 3.98, 43.33], [-4.72, 7.59, 43.12], [0.69, 6.0, 42.45], [-2.37, 5.79, 41.8], [3.07, 4.17, 41.5], [-4.74, 7.61, 40.78], [0.72, 5.97, 40.1], [-2.88, 8.73, 39.92], [0.5, 3.58, 39.52], [-1.05, 7.35, 39.23], [-6.07, 8.66, 38.83], [-1.27, 4.97, 38.65], [-4.21, 9.77, 37.97], [-3.62, 6.76, 37.26], [1.82, 5.14, 36.99], [-1.25, 4.93, 36.28], [-4.23, 9.8, 35.6], [-0.64, 7.04, 35.42], [1.91, 2.51, 35.01], [-2.46, 8.42, 34.73], [0.09, 3.89, 34.33], [-4.71, 7.58, 34.15], [0.7, 6.0, 33.47], [-2.37, 5.78, 32.75], [3.07, 4.17, 32.49], [-4.74, 7.61, 31.77], [0.72, 5.97, 31.09], [-2.88, 8.73, 30.91], [0.5, 3.58, 30.51], [-1.05, 7.35, 30.22], [-6.1, 8.63, 29.76], [-1.26, 4.96, 29.65], [-4.22, 9.76, 29.0], [-3.66, 6.76, 28.35], [1.85, 5.15, 28.02], [-1.28, 4.92, 27.25], [-4.79, 10.76, 25.24], [-0.39, 6.86, 25.99], [1.58, 3.3, 25.49], [-2.58, 7.76, 25.65], [-0.62, 4.06, 25.25], [-4.41, 6.61, 24.96]], "relaxed_positions_A": [[-3.56, 10.29, 6.84], [-1.49, 6.23, 7.51], [-5.46, 9.53, 7.64], [-5.83, 7.29, 7.21], [1.49, 4.1, 9.09], [-0.88, 3.23, 9.15], [1.64, 6.43, 9.22], [-2.83, 7.17, 9.41], [-6.16, 7.14, 11.15], [2.47, 3.22, 11.3], [-1.7, 6.44, 11.31], [-3.54, 10.56, 11.38], [-2.7, 7.35, 13.2], [1.61, 6.45, 13.32], [-0.86, 3.22, 13.32], [1.35, 3.93, 13.44], [-3.71, 10.38, 15.23], [-1.73, 6.45, 15.35], [-5.93, 9.67, 15.35], [-6.04, 7.35, 15.47], [1.5, 4.13, 17.26], [-0.86, 3.22, 17.38], [1.61, 6.45, 17.38], [-2.85, 7.15, 17.51], [-6.19, 7.17, 19.29], [2.45, 3.26, 19.44], [-1.71, 6.44, 19.4], [-3.57, 10.59, 19.51], [-2.67, 7.31, 21.33], [1.5, 6.55, 21.57], [-0.87, 3.28, 21.49], [1.32, 4.03, 21.6], [-3.7, 10.44, 23.19], [4.87, 6.48, 23.39], [-5.86, 9.42, 23.24], [-5.98, 7.17, 23.5], [-1.84, 3.84, 6.84], [-3.21, 12.67, 7.51], [-3.73, 3.09, 7.64], [0.84, 7.29, 7.21], [-5.18, 4.1, 9.09], [-2.6, 9.67, 9.15], [-5.04, 6.43, 9.22], [3.84, 7.17, 9.41], [0.51, 7.14, 11.15], [0.74, 9.67, 11.3], [-8.38, 6.44, 11.31], [-1.82, 4.12, 11.38], [-0.98, 0.9, 13.2], [-5.06, 6.45, 13.32], [-2.59, 9.67, 13.32], [-0.38, 10.38, 13.44], [-1.99, 3.93, 15.23], [-3.45, 12.89, 15.35], [0.75, 9.67, 15.35], [0.64, 7.35, 15.47], [-5.18, 4.13, 17.26], [-2.59, 9.67, 17.38], [-5.06, 6.45, 17.38], [3.82, 7.15, 17.51], [0.49, 7.14, 19.3], [0.79, 9.64, 19.38], [-0.02, 0.02, 19.43], [-1.83, 4.13, 19.54], [-1.06, 0.97, 21.31], [-5.02, 6.34, 21.36], [-2.52, 9.62, 21.35], [-0.3, 10.29, 21.56], [-1.94, 3.96, 23.46], [-1.74, 6.56, 23.58], [0.79, 9.56, 23.5], [0.71, 7.28, 23.86], [-6.75, 6.57, 46.96], [-1.4, 10.15, 46.33], [-0.6, 1.85, 45.86], [1.2, 8.15, 45.42], [-6.7, 6.53, 44.65], [-3.22, 3.86, 44.72], [4.35, 5.74, 43.97], [-4.94, 5.18, 43.79], [2.46, 7.18, 43.36], [-2.25, 10.8, 43.16], [-1.78, 2.76, 42.49], [0.1, 9.0, 41.84], [0.59, 0.93, 41.53], [-2.27, 10.82, 40.81], [-1.75, 2.72, 40.13], [-5.35, 5.49, 39.95], [2.98, 6.79, 39.55], [-3.53, 4.1, 39.27], [-3.6, 11.86, 38.86], [1.2, 8.17, 38.68], [-6.68, 6.53, 38.01], [-1.14, 9.97, 37.29], [-0.66, 1.9, 37.02], [1.22, 8.14, 36.31], [-6.7, 6.56, 35.63], [-3.11, 3.8, 35.45], [4.38, 5.71, 35.05], [-4.93, 5.18, 34.76], [2.56, 7.1, 34.36], [-2.24, 10.78, 34.18], [-1.78, 2.76, 33.5], [0.1, 8.99, 32.78], [0.59, 0.93, 32.52], [-2.27, 10.82, 31.8], [-1.75, 2.72, 31.12], [-5.35, 5.49, 30.94], [2.98, 6.79, 30.54], [-3.53, 4.1, 30.26], [-3.58, 11.83, 29.81], [1.18, 8.16, 29.69], [-6.68, 6.51, 28.99], [-1.25, 9.91, 28.14], [-0.67, 1.93, 28.12], [1.21, 8.12, 27.34], [-7.14, 7.49, 25.43], [-3.02, 3.66, 26.4], [4.3, 6.34, 25.9], [-5.01, 4.36, 25.29], [2.3, 7.23, 25.4], [-2.25, 9.81, 24.8], [-4.28, 9.8, 46.96], [-3.87, 6.93, 46.33], [1.87, 5.08, 45.86], [-1.28, 4.93, 45.42], [-4.23, 9.75, 44.65], [-0.75, 7.08, 44.72], [1.88, 2.51, 43.97], [-2.47, 8.41, 43.79], [-0.01, 3.96, 43.36], [-4.72, 7.57, 43.16], [0.69, 5.98, 42.49], [-2.37, 5.77, 41.84], [3.07, 4.16, 41.53], [-4.74, 7.59, 40.81], [0.72, 5.95, 40.13], [-2.88, 8.71, 39.95], [0.5, 3.57, 39.55], [-1.05, 7.33, 39.27], [-6.07, 8.64, 38.86], [-1.27, 4.95, 38.68], [-4.21, 9.75, 38.01], [-3.62, 6.74, 37.29], [1.82, 5.13, 37.02], [-1.25, 4.91, 36.31], [-4.23, 9.79, 35.63], [-0.64, 7.02, 35.45], [1.91, 2.49, 35.05], [-2.46, 8.4, 34.76], [0.09, 3.87, 34.36], [-4.71, 7.56, 34.18], [0.7, 5.98, 33.5], [-2.37, 5.77, 32.78], [3.07, 4.16, 32.52], [-4.74, 7.59, 31.8], [0.72, 5.95, 31.12], [-2.88, 8.71, 30.94], [0.5, 3.57, 30.54], [-1.05, 7.33, 30.26], [-6.09, 8.61, 29.79], [-1.26, 4.94, 29.69], [-4.23, 9.75, 29.03], [-3.67, 6.73, 28.35], [1.85, 5.13, 28.04], [-1.28, 4.92, 27.27], [-4.74, 10.73, 25.26], [-0.37, 6.85, 26.0], [1.57, 3.36, 25.45], [-2.57, 7.75, 25.66], [-0.63, 4.08, 25.25], [-4.4, 6.61, 24.94]], "largest_force_eV_per_A": 0.039}, "notes_on_the_results": {"warnings": ["The joined cell has rearranged, moving an atom of Cu in BaCu₂S₂ by 1.7 Å, and another search could end elsewhere.", "The crystals have begun to react or mix, and the values include that. These atoms have lost at least half of their shortest bonds to their own crystal, and are bonded to the other: 2 Cu of BaCu₂S₂ (from S to P)."]}, "run_times": ["structure search with the learned potential PET-MAD and D3 (172 atoms): 836 s on 16 vCPUs (AMD EPYC).", "r²SCAN+rVV10 potentials and edges of a bulk crystal in our DFT code, 2 runs (8 to 20 atoms): 5 to 8 s each on 16 vCPUs (AMD EPYC).", "HSE06 band edges of a bulk crystal in our DFT code (8 atoms): 10 s on 16 vCPUs (AMD EPYC).", "HSE06 band edges of a bulk crystal in our DFT code (20 atoms): 9 s on 60 vCPUs (AMD EPYC).", "r²SCAN+rVV10 relaxation of a slab in our DFT code, 7 runs (72 to 172 atoms): 39 to 380 s each on 16 vCPUs (AMD EPYC).", "r²SCAN+rVV10 single point of a slab in our DFT code, 7 runs (72 to 172 atoms): 40 to 518 s each on 16 vCPUs (AMD EPYC, Intel Xeon)."]}